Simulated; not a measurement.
{"property": "segregation of a dopant, solute or vacancy to a planar fault", "host": "Ir", "host_structure": "fcc", "fault": "top of the slip by 1/6[1 1 -2] on (1 1 1)", "guest": "Cu on a site of Ir", "series": ["Guests on sites of Ir at the top of the slip by 1/6[1 1 -2] on (1 1 1) in fcc Ir"], "definition": "A segregation energy is that of the cell with the guest at a site, less that with it at the reference, 10.0 Å from the fault's middle. A negative one means that the fault binds the guest. The crystal has slipped by 0.58 of the vector, where its energy is highest, so a negative one lowers the barrier to slip.", "method": "r²SCAN, with plane waves and PAW, in a fixed periodic cell of 120 sites, in which the faults lie 22 Å apart and the guest 9.4 Å from its images. The learned potential PET-MAD, which knows no charge, relaxed 15 starts, with the guest or its neighbours pushed off each site. r²SCAN relaxed every atom, from each ideal site, keeping each start's symmetry, with each atomic plane's centre held sideways. The plane waves faded out smoothly about a cutoff of 570 eV, with Gaussian smearing of 0.2 eV, and energies are taken to zero width. It was relaxed on 4×4×1 k-points, and its energy is on 7×7×2. The DFT code's search for lower electronic states ran on each final structure, on the coarser mesh, and included magnetic ones. PBEsol and RPBE repeated the main sites as single points on r²SCAN's structures, at 360 and 360 eV. The structures were scaled by 0.996 for PBEsol and 1.011 for RPBE, which brings the pure host to that functional's own volume. There is no spin–orbit coupling, and no vibration or temperature. Neighbours are listed out to 3.32 Å, or to 1.22 times the nearest one's distance if that is more.", "known_errors": "These segregation energies haven't been checked against measurements. Wider or longer cells, or denser k-meshes, moved the energies of ten substitutional solutes in nonmagnetic elemental metals by 0.005 eV (5%) on average, and at most by 0.02. Larger cells weren't tried in compounds. A search with three times the starts and no symmetry changed one of 13 cases drawn at random, none of them an interstitial, by over 0.01 eV. That was Ni in TiN, by 0.06, which can leave its site in several directions. A metal's expansion is an estimate, corrected by the finer mesh's stress and a guessed stiffness, and can differ by 0.05 Å from its relaxed structure's.", "segregation_energy_on_the_site_nearest_the_fault's_middle_eV": {"r2SCAN": -0.188, "PBEsol": -0.195, "RPBE": -0.181}, "agreement": "The methods agree on the sign. They span 0.014, or 7% of their mean size.", "sites": [{"height_ang": -1.16, "segregation_energy_eV": {"r2SCAN": -0.188, "PBEsol": -0.195, "RPBE": -0.181}, "r2SCAN": {"without_the_guest": {"neighbours_ang": "2 Ir at 2.695, 3 Ir at 2.707, 6 Ir at 2.719, 1 Ir at 3.220", "bader_charge_e": -0.02}, "neighbours_ang": "2 Ir at 2.670, 2 Ir at 2.685, 2 Ir at 2.708, 2 Ir at 2.721, 2 Ir at 2.736, 1 Ir at 2.754, 1 Ir at 3.194", "move_off_the_site_ang": 0.04, "bader_charge_e": 0.38, "segregation_on_the_coarser_mesh_eV": -0.16}}, {"height_ang": -3.37, "segregation_energy_eV": {"r2SCAN": -0.007, "PBEsol": 0.01, "RPBE": 0.008}, "r2SCAN": {"without_the_guest": {"neighbours_ang": "3 Ir at 2.707, 9 Ir at 2.718", "bader_charge_e": 0.02}, "neighbours_ang": "3 Ir at 2.696, 5 Ir at 2.705, 1 Ir at 2.708, 1 Ir at 2.718, 2 Ir at 2.726", "move_off_the_site_ang": 0.03, "bader_charge_e": 0.41, "segregation_on_the_coarser_mesh_eV": -0.007}}, {"height_ang": -5.58, "segregation_energy_eV": {"r2SCAN": 0.049}, "r2SCAN": {"without_the_guest": {"neighbours_ang": "12 Ir at 2.718", "bader_charge_e": 0.0}, "neighbours_ang": "6 Ir at 2.711, 5 Ir at 2.716, 1 Ir at 2.720", "move_off_the_site_ang": 0.0, "bader_charge_e": 0.4, "segregation_on_the_coarser_mesh_eV": 0.053}}, {"height_ang": -7.8, "segregation_energy_eV": {"r2SCAN": 0.01}, "r2SCAN": {"without_the_guest": {"neighbours_ang": "12 Ir at 2.719", "bader_charge_e": 0.0}, "neighbours_ang": "6 Ir at 2.712, 5 Ir at 2.717, 1 Ir at 2.720", "move_off_the_site_ang": 0.0, "bader_charge_e": 0.4, "segregation_on_the_coarser_mesh_eV": 0.005}}, {"height_ang": -10.02, "role": "the reference", "stands_at_eV": 0.0, "r2SCAN": {"without_the_guest": {"neighbours_ang": "12 Ir at 2.719", "bader_charge_e": 0.0}, "neighbours_ang": "6 Ir at 2.711, 6 Ir at 2.717", "move_off_the_site_ang": 0.0, "bader_charge_e": 0.4}}], "change_in_the_fault's_energy_for_each_percent_of_those_sites_mJ_per_m2": {"about": "It's an estimate for dilute guests spread at random, with no segregation. One part sums the energies on the 6 atomic planes of Ir nearest the fault, and is uncertain by about 1.5, from the reference alone. The other is from the fault's own stress, as each per cent changes the lattice by −0.044%, taken as alike along all axes.", "r2SCAN": -7.3, "its_parts": {"from_the_sites": -7.4, "from_the_lattice": 0.0}}, "relaxation_volume_at_the_reference_from_the_cell's_pressure_r2SCAN_ang3": -1.9, "clean_fault_r2SCAN": {"energy_mJ_per_m2": 730, "expansion_along_the_normal_ang": 0.07, "volume_for_each_site_ang3": 14.26}, "perfect_crystal_r2SCAN": {"space_group": "Fm-3m (225)", "unstrained_cell_to_which_the_indices_refer": {"a_ang": 3.845, "b_ang": 3.845, "c_ang": 3.845, "alpha": 90.0, "beta": 90.0, "gamma": 90.0}, "bulk_modulus_at_fixed_shape_and_sites_GPa": 377}, "structures_r2SCAN": {"about": "The atoms are those nearest the guest, in Å from it, with z along the fault's normal.", "cell_ang": [[8.157, -4.709, 0.0], [0.0, 9.419, 0.0], [-0.571, 1.24, 22.269]], "at_a_height_of_-1.16_ang": ["Cu 0.000 0.000 0.000", "Ir -0.590 1.234 2.293", "Ir 0.774 -1.131 2.293", "Ir 1.328 2.332 -0.014", "Ir 2.686 -0.017 -0.013", "Ir -0.022 1.550 -2.220", "Ir 1.332 -0.795 -2.220", "Ir -1.367 -2.351 -0.028", "Ir -2.721 -0.010 -0.030", "Ir -1.399 2.349 -0.032", "Ir 1.336 -2.388 -0.033", "Ir -1.380 -0.797 -2.245", "Ir -1.941 -1.121 2.276", "Ir 2.117 1.221 2.291", "Ir 2.685 1.549 -2.214", "Ir -2.729 1.553 -2.219", "Ir -0.019 -3.142 -2.218", "Ir -3.309 1.228 2.289", "Ir -0.591 -3.481 2.291", "Ir 0.767 3.582 2.295", "Ir 3.485 -1.128 2.297", "Ir -0.592 -0.343 4.485", "Ir -1.951 3.579 2.296", "Ir 2.126 -3.482 2.295", "Ir 4.057 2.341 -0.019", "Ir -0.025 4.692 -0.026", "Ir 4.052 -2.369 -0.025", "Ir 4.057 -0.799 -2.223", "Ir 1.340 0.772 -4.442", "Ir -1.376 3.913 -2.227"], "at_the_reference": ["Cu 0.000 0.000 0.000", "Ir 1.355 2.347 0.000", "Ir -1.356 -2.347 0.000", "Ir 2.711 0.000 0.000", "Ir 1.356 -2.349 0.001", "Ir -2.712 0.000 0.001", "Ir -1.357 2.349 0.000", "Ir 1.357 -0.782 -2.219", "Ir -0.001 -1.568 2.219", "Ir -1.357 0.783 2.220", "Ir 0.000 1.567 -2.219", "Ir 1.359 0.785 2.220", "Ir -1.358 -0.784 -2.220", "Ir 2.709 1.565 -2.209", "Ir 0.000 -3.129 -2.209", "Ir 2.709 -1.565 2.210", "Ir -2.709 1.564 -2.210", "Ir -2.710 -1.565 2.210", "Ir -0.001 3.129 2.209", "Ir 1.358 0.784 -4.438", "Ir 4.077 -0.789 -2.216", "Ir 0.000 -1.568 -4.438", "Ir 2.722 -3.137 -2.216", "Ir -4.077 0.790 2.215", "Ir 2.721 3.137 2.217", "Ir -2.722 -3.136 -2.217", "Ir -1.356 3.926 -2.216", "Ir 1.356 -3.926 2.216", "Ir -2.723 3.137 2.216", "Ir -1.359 0.785 -4.438"]}, "run_times": ["r²SCAN relaxation of the perfect crystal, in the DFT code (1 atoms): 14 s on 8 vCPUs (AMD EPYC).", "r²SCAN single points of the perfect crystal, in the DFT code (10 atoms): 239 s on 8 vCPUs (AMD EPYC).", "r²SCAN relaxations and single points along a slip, in the DFT code, 2 runs (10 atoms): 245 to 1,993 s each on 16 vCPUs (AMD EPYC).", "a search of a guest's sites and forms on the learned potential PET-MAD (120 atoms): 42 s on 16 vCPUs (Intel Xeon).", "r²SCAN runs of the wide cell without a guest, in the DFT code, 2 runs (120 atoms): 191 to 1,418 s each on 16 vCPUs (AMD EPYC).", "r²SCAN relaxation and single point of a guest at one site, in the DFT code, 5 runs (120 atoms): 1,152 to 5,492 s each on 32 vCPUs (AMD EPYC, Intel Xeon).", "PBEsol search for the perfect crystal's volume, in the DFT code (1 atoms): 5 s on 8 vCPUs (AMD EPYC).", "PBEsol single points on r²SCAN's structures, in the DFT code, 3 runs (120 atoms): 887 to 2,023 s each on 16 vCPUs (Intel Xeon).", "RPBE search for the perfect crystal's volume, in the DFT code (1 atoms): 4 s on 8 vCPUs (AMD EPYC).", "RPBE single points on r²SCAN's structures, in the DFT code, 3 runs (120 atoms): 909 to 2,884 s each on 16 vCPUs (Intel Xeon)."]}